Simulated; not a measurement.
{"reaction": "Ti(CH3CH(CH3)O)4 + HI → Ti(CH3CH(CH3)O)3I + CH3CH(CH3)OH", "what": "Protolysis in the gas: the I of HI takes the place of CH3CH(CH3)O on Ti, and that leaves with its H.", "abbreviations": {"CH3CH(CH3)O": "isopropoxide"}, "about": "One reaction of two uncharged molecules in the gas. The first is a precursor for atomic layer or chemical vapour deposition, a fragment of one or the product of its earlier exchanges, and the other a co-reactant, etchant, by-product or radical that it may meet. Such reactions run where doses overlap, and are only analogues of those on a surface. The reaction was listed by rule, so the same pair may react faster in another way, and its molecules may never have been made. Each is taken as a monomer, though some, such as BH3 and many of Al's, dimerise. Formulas show which atoms are joined, and no multiple bonds.", "method": {"program": "PySCF 2.15.1, in Gaussian basis sets with density fitting. Elements beyond Kr have scalar-relativistic core potentials, and lighter ones no relativity.", "search": "The learned potential OrbMol-v2 searched each molecule's shapes, conformers and spins. It sought the path from random guesses with the bonds half made, and by drawing the free molecules together, and followed each saddle down on both sides. Isomers of one complex are taken to interconvert freely.", "structures": "The lowest few forms of each molecule and the lowest path's saddles were relaxed in ωB97X-D3(BJ), in def2-TZVP with def2-SVP on C and H. So were that path's intermediates, and the reactants' complex and the deepest one where the potential binds them by over 34 kJ/mol, in one whole spin. That functional also gave the harmonic vibrations (by finite differences), the dipoles, the Mayer bond orders and the Hirshfeld charges, whose free atoms are spherical, spin-restricted Hartree–Fock ones.", "energies": "Single points on those structures in def2-TZVPD, with no counterpoise correction. ωB97M-V is the main method, and each molecule has the spin that is lowest in it. Open shells are unrestricted, and so is a singlet saddle, pair's complex or molecule with a partly filled d shell, where ωB97X-D3(BJ) finds that lower. Those states were tested for stability only in that functional, from which the others start. The d⁰ molecules of Cr, Ru and Os were tested too, unless a doubt says otherwise, but are taken as open shells only where all four functionals prefer that by 8 kJ/mol or more, since exact exchange favours it. Other singlet molecules are restricted and untested. r²SCAN has no exact exchange, and usually puts barriers too low. Spin–orbit coupling is left out, but for the levels of free O, OH and halogen atoms, which are from separate first-order PBE0 runs in our DFT code.", "thermal_terms": "Ideal gases at 1 bar, of rigid rotors with unscaled harmonic vibrations, each in one conformer. The entropy of modes under about 100 cm⁻¹ is damped by Grimme's formula. All the methods share these terms.", "rates": "Transition-state theory from the free reactants over each saddle, with Eckart's tunnelling. That is in series with their meeting, as hard spheres 5 Å across, and with the products' parting, by detailed balance with such a meeting (or for a single product, with its falling apart at kT/h). They're forward rates, in the limit of high pressure, with any complex in a steady state. An error of 10 kJ/mol changes one eightfold at 300 °C. The shared entropies' error can be tenfold too, and isn't in the spread."}, "known_errors": ["Against measurements on small molecules, ωB97M-V missed three of our five marks. Its reaction enthalpies are off by 7 kJ/mol on average (8%) in 27 cases with no transition metal, which passed, and by 20 (24%) in 14 with one, which missed. Its 16 rates of abstraction are off threefold on average, which passed. Its 12 other rates are off twentyfold, and their changes between like cases by 106%, which missed. The worst are its only two of transition metals: Ti(NMe2)4 with NH3 is ten million times too slow, for no known reason, and Fe(CO)4 with H2, which changes spin, 20,000 times too fast. Its 20 activation energies are off by 7 kJ/mol (42%), which missed. In that order CCSD(T), which lacks that Ti case, is off by 6%, 16%, elevenfold, eightfold and 21%. Four more cases have no calculated rate. Nearly all the rates are of silanes and germanes, and none is of Mo, W, Ru, Rh or Ir, nor of an exchange between centres, a silylation, an addition to an oxo or a transfer of O.", "In 47 random cases with a rate, most of them small, a separate search from other random starts gave one over ten times higher in 1 (2%), by 300,000 times, and over ten times lower in 2.", "DFT refines only the potential's lowest saddle for a stage, unless that fails. "], "molecules": {"Ti(CH3CH(CH3)O)4": {"spin": "singlet", "reacting_bonds": ["Ti–O 1.80 Å, order 0.97"], "dipole_D": 1.96, "symmetry_number": 1}, "HI": {"spin": "singlet", "reacting_bonds": ["H–I 1.61 Å, order 0.99"], "dipole_D": 0.51, "symmetry_number": 1}, "Ti(CH3CH(CH3)O)3I": {"spin": "singlet", "reacting_bonds": ["Ti–I 2.60 Å, order 0.99"], "dipole_D": 4.62, "symmetry_number": 3}, "CH3CH(CH3)OH": {"spin": "singlet", "reacting_bonds": ["H–O 0.96 Å, order 0.98"], "dipole_D": 1.7, "symmetry_number": 1}}, "reaction_enthalpy_at_298_K_kJ_mol": {"ωB97M-V": -19.4, "PW6B95-D3(BJ)": -22.4, "PBE0-D3(BJ)": -28.0, "r²SCAN-D4": -23.1, "range": "8.6 kJ/mol, 37% of their mean size", "signs": "agree"}, "of_which_zero_point_kJ_mol": 14.1, "reaction_entropy_at_298_K_J_mol_K": 33.1, "ωB97M-V_reaction_free_energy_at_1_bar_kJ_mol": {"100 °C": -32.2, "200 °C": -36.2, "300 °C": -40.1, "400 °C": -44.0}, "paths": [{"whole_spin": "singlet", "tries": 260, "path": "The lowest that one search found. A lower one may exist.", "another_search": "Those tries were in two searches, of which the other gave a path that DFT didn't confirm whole.", "stages": [{"saddle_between": "the reactants' complex and the products' complex, by descents on the potential, whose saddle is like this one", "imaginary_mode_cm-1": "77i", "enthalpy_over_the_free_reactants_at_298_K_kJ_mol": {"ωB97M-V": -27.0, "PW6B95-D3(BJ)": -28.9, "PBE0-D3(BJ)": -38.5, "r²SCAN-D4": -37.1, "range": "11.5 kJ/mol, 35% of their mean size", "signs": "agree"}, "of_which_zero_point_kJ_mol": 3.4, "entropy_at_298_K_J_mol_K": -152.9, "parting": ["Ti–O 1.86 Å, order 0.73", "H–I 1.70 Å, order 0.83"], "forming": ["Ti–I 4.21 Å, order 0.05", "H–O 1.53 Å, order 0.12"], "charge_on_the_first_reactants_atoms_e": 0.11, "structure_Å": "Ti 0.00 0.00 0.00; C 2.63 -1.60 2.17; H 1.92 -2.08 2.86; H 2.60 -2.13 1.21; H 3.64 -1.71 2.59; C 2.28 -0.13 1.98; H 2.31 0.38 2.96; C 3.23 0.57 1.02; H 4.25 0.56 1.43; H 2.92 1.61 0.87; H 3.24 0.06 0.05; O 0.93 -0.03 1.52; C -1.48 -3.41 -1.66; H -2.01 -2.64 -2.24; H -2.18 -4.24 -1.44; H -0.66 -3.81 -2.28; C -0.92 -2.82 -0.37; H -1.76 -2.42 0.23; C -0.15 -3.83 0.47; H -0.80 -4.68 0.75; H 0.23 -3.36 1.39; H 0.71 -4.23 -0.10; O -0.07 -1.72 -0.70; C 1.66 3.06 -1.96; H 2.08 3.24 -0.95; H 0.66 3.52 -2.01; H 2.31 3.56 -2.69; C 1.58 1.57 -2.24; H 2.59 1.12 -2.17; C 0.99 1.25 -3.61; H -0.02 1.68 -3.70; H 0.94 0.16 -3.76; H 1.63 1.68 -4.41; O 0.79 0.95 -1.25; C -3.91 -0.13 -0.25; H -3.58 -0.97 -0.89; H -4.07 -0.52 0.77; H -4.87 0.24 -0.64; C -2.87 0.97 -0.25; H -3.23 1.81 0.38; C -2.57 1.50 -1.65; H -2.20 0.69 -2.29; H -3.48 1.92 -2.11; H -1.81 2.29 -1.62; O -1.68 0.49 0.36; I 2.68 -2.32 -2.28; H 1.19 -2.06 -1.49"}]}], "rates": {"caution": "Some of these results are doubtful; see the notes after them.", "°C": [100, 200, 300, 400], "log10_rate_constant_cm3_per_molecule_and_s": {"ωB97M-V": [-10.7, -11.4, -11.8, -12.1], "PW6B95-D3(BJ)": [-10.5, -11.2, -11.7, -12.0], "PBE0-D3(BJ)": [-9.7, -10.2, -10.8, -11.2], "r²SCAN-D4": [-9.8, -10.4, -10.9, -11.3], "range": [1.0, 1.2, 1.0, 0.9]}, "ωB97M-V_log10_chance_per_collision": [-1.1, -1.8, -2.3, -2.6], "ωB97M-V_limited_at_300_°C_by": "a saddle", "ωB97M-V_tunnelling_factor_at_the_highest_saddle": [1.0, 1.0, 1.0, 1.0], "notes_on_the_results": {"caution": ["The other search's path has no rate, and may lie lower, so the real rate may be far higher than the one given."]}}, "doubts": ["Some of these results are doubtful; see the notes after them."], "notes_on_the_results": {"doubts": ["Its highest saddle lies below the free reactants in electronic energy, where transition-state theory overstates the rate. No barrier was sought on the way into the complex before it.", "The other search's path has no rate, and may lie lower, so the real rate may be far higher than the one given."]}, "run_times": ["search over shapes, conformers and spins, with the learned potential OrbMol-v2, 2 runs (35 to 45 atoms): 238 to 239 s each on 16 vCPUs (AMD EPYC).", "ωB97X-D3(BJ) relaxations and vibrations, and single points in four functionals, in PySCF (45 atoms): 8,391 s on 32 vCPUs (Intel Xeon).", "search over shapes, conformers and spins, with the learned potential OrbMol-v2, 2 runs (2 to 12 atoms): 7 to 19 s each on 4 vCPUs (AMD EPYC, Intel Xeon).", "ωB97X-D3(BJ) relaxations and vibrations, and single points in four functionals, in PySCF, 2 runs (2 to 12 atoms): 11 to 201 s each on 4 vCPUs (AMD EPYC).", "ωB97X-D3(BJ) relaxations and vibrations, and single points in four functionals, in PySCF (35 atoms): 4,637 s on 16 vCPUs (AMD EPYC).", "search for a reaction's path, with the learned potential OrbMol-v2 (47 atoms): 4,850 s on 16 vCPUs (AMD EPYC).", "ωB97X-D3(BJ) saddle search and vibrations, and single points in four functionals, in PySCF, 2 runs (47 atoms): 12,372 to 40,415 s each on 32 vCPUs (AMD EPYC).", "ωB97X-D3(BJ) relaxation of a complex, its vibrations, and single points in four functionals, in PySCF, 4 runs (47 atoms): 12,274 to 25,895 s each on 32 vCPUs (AMD EPYC, Intel Xeon).", "search for a reaction's path, with the learned potential OrbMol-v2 (47 atoms): 4,331 s on 32 vCPUs (AMD EPYC)."]}